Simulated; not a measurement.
{"reaction": "AlF3 + GeH4 → AlHF2 + GeH3F", "what": "Exchange of ligands in the gas: F on Al changes places with H on the Ge of GeH4.", "about": "One reaction of two uncharged molecules in the gas. The first is a precursor for atomic layer or chemical vapour deposition, a fragment of one or the product of its earlier exchanges, and the other a co-reactant, etchant, by-product or radical that it may meet. Such reactions run where doses overlap, and are only analogues of those on a surface. The reaction was listed by rule, so the same pair may react faster in another way, and its molecules may never have been made. Each is taken as a monomer, though some, such as BH3 and many of Al's, dimerise. Formulas show which atoms are joined, and no multiple bonds.", "method": {"program": "PySCF 2.15.1, in Gaussian basis sets with density fitting. Elements beyond Kr have scalar-relativistic core potentials, and lighter ones no relativity.", "search": "The learned potential OrbMol-v2 searched each molecule's shapes, conformers and spins. It sought the path from random guesses with the bonds half made, and by drawing the free molecules together, and followed each saddle down on both sides. Isomers of one complex are taken to interconvert freely.", "structures": "The lowest few forms of each molecule and the lowest path's saddles were relaxed in ωB97X-D3(BJ), in def2-TZVP with def2-SVP on C and H. So were that path's intermediates, and the reactants' complex and the deepest one where the potential binds them by over 34 kJ/mol, in one whole spin. That functional also gave the harmonic vibrations (by finite differences), the dipoles, the Mayer bond orders and the Hirshfeld charges, whose free atoms are spherical, spin-restricted Hartree–Fock ones.", "energies": "Single points on those structures in def2-TZVPD, with no counterpoise correction. ωB97M-V is the main method, and each molecule has the spin that is lowest in it. Open shells are unrestricted, and so is a singlet saddle, pair's complex or molecule with a partly filled d shell, where ωB97X-D3(BJ) finds that lower. Those states were tested for stability only in that functional, from which the others start. The d⁰ molecules of Cr, Ru and Os were tested too, unless a doubt says otherwise, but are taken as open shells only where all four functionals prefer that by 8 kJ/mol or more, since exact exchange favours it. Other singlet molecules are restricted and untested. r²SCAN has no exact exchange, and usually puts barriers too low. Spin–orbit coupling is left out, but for the levels of free O, OH and halogen atoms, which are from separate first-order PBE0 runs in our DFT code.", "CCSD(T)": "On restricted Hartree–Fock orbitals with a frozen core, in def2-TZVPP, plus MP2's change on going to def2-QZVPP. It isn't extrapolated to a complete basis. Transition metals' outer s and p shells, and the d shells of Ga to Br and In to I, are correlated in these valence bases with no counterpoise correction, which overbinds their saddles and complexes (by up to 26 kJ/mol, or 39%, in a few tests in MP2).", "thermal_terms": "Ideal gases at 1 bar, of rigid rotors with unscaled harmonic vibrations, each in one conformer. The entropy of modes under about 100 cm⁻¹ is damped by Grimme's formula. All the methods share these terms.", "rates": "Transition-state theory from the free reactants over each saddle, with Eckart's tunnelling. That is in series with their meeting, as hard spheres 5 Å across, and with the products' parting, by detailed balance with such a meeting (or for a single product, with its falling apart at kT/h). They're forward rates, in the limit of high pressure, with any complex in a steady state. An error of 10 kJ/mol changes one eightfold at 300 °C. The shared entropies' error can be tenfold too, and isn't in the spread."}, "known_errors": ["Against measurements on small molecules, ωB97M-V missed three of our five marks. Its reaction enthalpies are off by 7 kJ/mol on average (8%) in 27 cases with no transition metal, which passed, and by 20 (24%) in 14 with one, which missed. Its 16 rates of abstraction are off threefold on average, which passed. Its 12 other rates are off twentyfold, and their changes between like cases by 106%, which missed. The worst are its only two of transition metals: Ti(NMe2)4 with NH3 is ten million times too slow, for no known reason, and Fe(CO)4 with H2, which changes spin, 20,000 times too fast. Its 20 activation energies are off by 7 kJ/mol (42%), which missed. In that order CCSD(T), which lacks that Ti case, is off by 6%, 16%, elevenfold, eightfold and 21%. Four more cases have no calculated rate. Nearly all the rates are of silanes and germanes, and none is of Mo, W, Ru, Rh or Ir, nor of an exchange between centres, a silylation, an addition to an oxo or a transfer of O.", "In 47 random cases with a rate, most of them small, a separate search from other random starts gave one over ten times higher in 1 (2%), by 300,000 times, and over ten times lower in 2.", "DFT refines only the potential's lowest saddle for a stage, unless that fails. "], "molecules": {"AlF3": {"spin": "singlet", "reacting_bonds": ["Al–F 1.64 Å, order 1.15"], "charges_e": ["Al +0.86"], "dipole_D": 0.0, "symmetry_number": 6}, "GeH4": {"spin": "singlet", "reacting_bonds": ["Ge–H 1.53 Å, order 0.96"], "charges_e": ["Ge +0.24"], "dipole_D": 0.0, "symmetry_number": 12}, "AlHF2": {"spin": "singlet", "reacting_bonds": ["Al–H 1.56 Å, order 0.97"], "charges_e": ["Al +0.72"], "dipole_D": 1.37, "symmetry_number": 2}, "GeH3F": {"spin": "singlet", "reacting_bonds": ["Ge–F 1.75 Å, order 0.92"], "charges_e": ["Ge +0.41"], "dipole_D": 2.18, "symmetry_number": 3}}, "reaction_enthalpy_at_298_K_kJ_mol": {"ωB97M-V": 108.7, "PW6B95-D3(BJ)": 108.7, "PBE0-D3(BJ)": 110.1, "r²SCAN-D4": 114.9, "CCSD(T)": 119.1, "range": "10.4 kJ/mol, 9% of their mean size", "signs": "agree"}, "of_which_zero_point_kJ_mol": -0.7, "reaction_entropy_at_298_K_J_mol_K": 21.8, "ωB97M-V_reaction_free_energy_at_1_bar_kJ_mol": {"100 °C": 100.5, "200 °C": 98.3, "300 °C": 96.1, "400 °C": 93.8}, "paths": [{"whole_spin": "singlet", "tries": 64, "path": "The lowest found. A lower one may exist.", "stages": [{"no_barrier": "On the potential the free products can fall together into the reactants' complex with no barrier. ωB97X-D3(BJ) single points at 19 places on that approach, from +0 to -160 kJ/mol over those molecules in their lowest spins, show none over 4 kJ/mol, though one between two of them wouldn't show, and that functional and basis tend to bind more than ωB97M-V does."}], "lowest_complexes_found": [{"what": "the reactants' complex", "enthalpy_over_the_free_reactants_at_298_K_kJ_mol": {"ωB97M-V": -32.5, "PW6B95-D3(BJ)": -35.7, "PBE0-D3(BJ)": -35.0, "r²SCAN-D4": -36.9, "range": "4.4 kJ/mol, 13% of their mean size", "signs": "agree"}, "entropy_at_298_K_J_mol_K": -106.5, "parting": ["Al–F 1.65 Å, order 1.07", "Ge–H 1.58 Å, order 0.71"], "forming": ["Al–H 1.88 Å, order 0.25", "Ge–F 3.08 Å, order 0.02"], "other_bonds_between_the_two": ["Al–Ge 3.00 Å, order 0.18"], "charge_on_the_first_reactants_atoms_e": -0.25}]}], "rates": {"no_saddle": "The methods enter only by the reaction's free energy, so their agreement says nothing of the rate's error.", "°C": [100, 200, 300, 400], "log10_rate_constant_cm3_per_molecule_and_s": {"ωB97M-V": [-23.5, -20.3, -18.1, -16.6], "PW6B95-D3(BJ)": [-23.5, -20.3, -18.1, -16.6], "PBE0-D3(BJ)": [-23.7, -20.4, -18.2, -16.7], "r²SCAN-D4": [-24.4, -20.9, -18.7, -17.1], "CCSD(T)": [-25.0, -21.4, -19.1, -17.4], "range": [1.5, 1.1, 1.0, 0.8]}, "ωB97M-V_log10_chance_per_collision": [-14.1, -10.8, -8.8, -7.3], "ωB97M-V_limited_at_300_°C_by": "the products' parting, so this is only a ceiling, and the need to line up can make the real rate far lower"}, "run_times": ["search over shapes, conformers and spins, with the learned potential OrbMol-v2, 4 runs (4 to 5 atoms): 10 to 16 s each on 4 vCPUs (AMD EPYC, Intel Xeon).", "ωB97X-D3(BJ) relaxations and vibrations, and single points in four functionals, in PySCF, 4 runs (4 to 5 atoms): 24 to 65 s each on 4 vCPUs (AMD EPYC, Intel Xeon).", "search for a reaction's path, with the learned potential OrbMol-v2 (9 atoms): 135 s on 16 vCPUs (AMD EPYC).", "ωB97X-D3(BJ) single points along a path, in PySCF (9 atoms): 187 s on 8 vCPUs (AMD EPYC).", "ωB97X-D3(BJ) relaxation of a complex, its vibrations, and single points in four functionals, in PySCF (9 atoms): 280 s on 8 vCPUs (Intel Xeon).", "CCSD(T) in a triple-zeta basis, and MP2 in that and a quadruple-zeta one, in PySCF, 4 runs (4 to 5 atoms): 38 to 47 s each on 4 vCPUs (AMD EPYC, Intel Xeon)."]}